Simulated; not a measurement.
{"formula": "SrScO(BO3)", "space_group": "Pnma", "property": "band gap", "method": {"name": "HSE06, without phonons or spin–orbit coupling, but for the values that name the coupling", "program": "dft"}, "structure": {"cell": {"a": 10.746, "b": 3.389, "c": 9.623}, "sites": [["Sr", "4c", 0.0913, 0.25, 0.1544], ["Sc", "4c", 0.11, 0.25, 0.5596], ["B", "4c", 0.1954, 0.25, 0.8595], ["O", "4c", -0.007, 0.25, 0.3878], ["O", "4c", 0.0704, 0.25, 0.8845], ["O", "4c", 0.2435, 0.25, 0.7264], ["O", "4c", 0.2759, 0.25, 0.9734]], "relaxed_in": "r²SCAN", "starting_structure": "a guess, made by putting other elements into a known structure and scaling its cell"}, "values": {"band_gap_eV": 5.94, "gap_type": "direct", "valence_top_at": "Γ", "conduction_bottom_at": "Γ", "least_direct_gap_eV": 5.94, "band_gap_with_spin_orbit_eV": 5.94}, "ground_state": {"method": "r²SCAN", "program": "dft", "energy_above_hull_meV_per_atom": 31, "band_gap_eV": 4.61, "magnetic_order": "none"}, "notes_on_the_results": {"notes": ["Spin–orbit coupling doesn't change the gap in r²SCAN on this structure, and so is taken not to change HSE06's."], "on_the_method": {"known_error": "In our tests on crystals other than halides to which it gave 4 to 6 eV, HSE06 missed 14 measured band gaps by 0.4 eV on average, nearly always too narrow, and 28 edges of absorption by as much, either way."}}, "run_times": {"this_property": ["HSE06 single point with band energies (28 atoms, 24 k-points, bands at 5 k-points): 27 s on 16 vCPUs (AMD EPYC).", "r²SCAN+SOC single point with band energies (28 atoms, 32 k-points, with a search for the band edges over many further k-points): 40 s on 16 vCPUs (AMD EPYC).", "Together these used 18 vCPU-minutes.", "Of these, the runs added for a study of the band edges with spin–orbit coupling (methods run: r²SCAN+SOC) used 11 vCPU-minutes.", "A calculation may also rest on runs that weren't added for it."]}}